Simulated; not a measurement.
{"formula": "BaAl2O4", "space_group": "P2_12_12_1", "property": "orbital make-up of the electronic states", "method": {"name": "r²SCAN, with Löwdin's projections of the states", "program": "our DFT code", "known_error": "In our tests on 61 crystals, our DFT code and VASP agreed within 0.05 eV on a centre and 1 point on a share nine times in ten, but another choice of orbitals often changes a share by 10 to 60% of itself, and typically moves a centre by 0.1 eV, or by 0.3 for an early metal's d and 0.7 for a metal's p."}, "notes": ["Our DFT code projects the states on free atoms' orbitals, made orthogonal by Löwdin's method, and our own script averages over energy, so counts and shares are approximate.", "A shell's centre is the mean energy of the middle 80% of its filled states, over all its element's atoms, and its marks are the means around their 10% and 90% points. Its count includes its share of the bonds, so a formally empty shell has one too.", "What a shell has below the lowest energy that is counted, as in the 2s bands of N, O and F, is left out, so its count can be short.", "Energies are from the valence-band top, and states are counted down to −12 eV, or −17 for Ba 5p. A shell may have gaps between its marks, so its centre is a mean and needn't be a level. Weight in a distant band can pull a mark far out, and the centre too.", "The shares of the highest filled and the lowest empty state are means over any states that are degenerate with them. Those within 0.3 eV can differ, since a flatter band nearby can outweigh that state.", "The empty d shell of Ba is projected on for the shares, and not for the counts.", "The d shell of Ba is wide enough to take in part of the neighbours' states, so its weight in the filled states can be too high.", "These states are calculated without spin–orbit coupling, which would split Ba 5p.", "The remaining notes are on the crystal's structure and ground state.", "The gap in r²SCAN is typically 20 to 30% too narrow, by our tests."], "caution": "Some of these results are doubtful; see the notes after them.", "values": {"filled_shells": {"Ba 5p": {"electrons_per_atom": 5.9, "centre_eV": -10.35, "lower_mark_eV": -10.5, "upper_mark_eV": -9.7}, "Al 3p": {"electrons_per_atom": 0.7, "centre_eV": -2.83, "lower_mark_eV": -5.5, "upper_mark_eV": -1.3}, "O 2p": {"electrons_per_atom": 5.3, "centre_eV": -1.8, "lower_mark_eV": -4.2, "upper_mark_eV": -0.4}}, "shares_within_0.3_eV_of_the_valence_band_top_percent": {"O 2p": 95, "Ba 5d": 2, "Al 3p": 1, "the rest": 2}, "shares_within_0.3_eV_of_the_conduction_band_bottom_percent": {"Ba 5d": 11, "O 2p": 4, "Al 3p": 3, "the rest": 81}, "shares_of_the_highest_filled_state_percent": {"O 2p": 97, "Ba 5d": 1, "the rest": 2}, "shares_of_the_lowest_empty_state_percent": {"Ba 5d": 10, "Al 3p": 2, "O 2p": 2, "the rest": 86}}, "structure": {"cell": {"a": 5.226, "b": 8.827, "c": 9.04}, "sites": [["Ba", "4a", 0.0042, 0.004, 0.2523], ["Al", "4a", 0.0122, 0.3086, 0.9183], ["Al", "4a", 0.0154, 0.6993, 0.9166], ["O", "4a", 0.0705, 0.5038, 0.9209], ["O", "4a", 0.1416, 0.7634, 0.7482], ["O", "4a", 0.1826, 0.7734, 0.069], ["O", "4a", 0.1855, 0.775, 0.429]], "relaxed_in": "r²SCAN", "starting_structure": "a guess, made by putting other elements into another crystal's structure, and relaxing or resizing it with learned potentials"}, "ground_state": {"method": "r²SCAN", "program": "our DFT code", "energy_above_hull_meV_per_atom": 0, "magnetic_order": "none"}, "notes_on_the_results": {"notes": ["The highest energy at which Ba 5p holds most of the states is −10.23 eV, and the next band begins 4.85 eV above that.", "The rest of the states lies in shells that aren't named, such as most elements' outer s, or in no orbital, as between the atoms. At the conduction-band bottom it is so large that the named shells are a poor description. Most metals' empty p shells aren't projected on, so their neighbours' counts and shares take in part of that weight.", "The remaining notes are on the crystal's structure and ground state.", "The crystal's relaxation began in space group P2_1 with 28 atoms in the primitive cell, and ended within 0.03 Å of the higher symmetry of space group P2_12_12_1."]}, "run_times": {"this_property": ["Our DFT code, r²SCAN single point with density of states, 2 runs (28 atoms, 45 k-points, 462-point k-mesh for the density of states): 71 s to 2.8 min each on 16 vCPUs (AMD EPYC).", "Of these, the runs added for the analysis of the shells (methods run: r²SCAN) used 19 vCPU-minutes.", "Of these, the runs added for the analysis of the band edges (methods run: r²SCAN) used 44 vCPU-minutes.", "A calculation may also rest on runs that weren't added for it."]}}